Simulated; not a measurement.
{"series": "Clean interfaces of conductors with Ta-terminated WC-type TaN(0001)", "what_changes": "the wire, with the strain and turn that fit the partner to it", "about": "These values are gathered from the members' own records, and the series may have further members that aren't given here. A pair of members is compared in the methods that have both. The methods disagree on it if two put it in opposite orders, each by more than any stated margin, and it's otherwise too close to tell if one is within that margin. Signs are counted likewise. A percentage is null where the mean size is within the margin. Agreement between methods doesn't show that they're right.", "quantities": [{"quantity": "the work of adhesion, in J/m²", "methods_and_checks": ["The other methods are single points on those structures, scaled to their own volumes of the wire. This sort missed its lab check, of works of adhesion. Differences between pairs were off by 1.35 J/m², or 143% of their measured size. Ours was the weakest of the one to three interfaces that we calculated for a pair. Those are at 0 K, and their bare faces can be far more reactive than real ones, while most measurements were made hot."], "members": [{"member": "coincidence interface of Si-terminated NiSi2(111) with Ta-terminated WC-type TaN(0001)", "r²SCAN": 3.55, "r²SCAN+rVV10": 4.09, "PBEsol": 3.7, "RPBE": 3.01}, {"member": "coincidence interface of Al-terminated θ-CuAl2(001) with Ta-terminated WC-type TaN(0001)", "note": "The partner is strained by up to 3.7%, which a thick film wouldn't be. The searches didn't all end on one form, so a lower one may have been missed. ", "r²SCAN": 3.75, "r²SCAN+rVV10": 4.21, "PBEsol": 3.81, "RPBE": 3.25}, {"member": "coincidence interface of Cu(111) with Ta-terminated WC-type TaN(0001)", "r²SCAN": 3.86, "r²SCAN+rVV10": 4.48, "PBEsol": 4.03, "RPBE": 3.15}, {"member": "coincidence interface of Si-terminated CoSi2(111) with Ta-terminated WC-type TaN(0001)", "r²SCAN": 3.88, "r²SCAN+rVV10": 4.46, "PBEsol": 4.01, "RPBE": 3.29}, {"member": "coincidence interface of NiAl(110) with Ta-terminated WC-type TaN(0001)", "r²SCAN": 4.13, "r²SCAN+rVV10": 4.67, "PBEsol": 4.25, "RPBE": 3.55}, {"member": "coincidence interface of B20 CoSi(001) with Ta-terminated WC-type TaN(0001)", "note": "The superlattice has an electronic state 0.25 eV below the one in which it was relaxed. The works take that state, with no new relaxation. For the superlattice the DFT code warned of lost_moment (in PBEsol and RPBE). For the parted cell the DFT code warned of lost_moment (in PBEsol and RPBE) and unconfirmed_state (in r²SCAN, r²SCAN+rVV10 and RPBE). For the cell that is parted in the wire the DFT code warned of changed_order (in r²SCAN+rVV10 and RPBE), lost_moment (in PBEsol and RPBE) and unconfirmed_state (in r²SCAN and r²SCAN+rVV10).", "r²SCAN": 4.14, "r²SCAN+rVV10": 4.77, "PBEsol": 4.5, "RPBE": 3.67}, {"member": "coincidence interface of C54 TiSi2(001) with Ta-terminated WC-type TaN(0001)", "note": "For the cell that is parted in the wire the DFT code warned of lost_moment (in PBEsol and RPBE).", "r²SCAN": 4.22, "r²SCAN+rVV10": 4.76, "PBEsol": 4.38, "RPBE": 3.66}, {"member": "coincidence interface of Al3Sc(111) with Ta-terminated WC-type TaN(0001)", "note": "For the cell that is parted in the wire the DFT code warned of lost_moment (in PBEsol and RPBE).", "r²SCAN": 4.36, "r²SCAN+rVV10": 4.82, "PBEsol": 4.43, "RPBE": 3.76}, {"member": "coincidence interface of Pnma NiSi(010) with Ta-terminated WC-type TaN(0001)", "note": "The partner is strained by up to 3.5%, which a thick film wouldn't be. The searches didn't all end on one form, so a lower one may have been missed.", "r²SCAN": 4.51, "r²SCAN+rVV10": 5.11, "PBEsol": 4.72, "RPBE": 3.87}, {"member": "coincidence interface of tetragonal MoSi2(110) with Ta-terminated WC-type TaN(0001)", "r²SCAN": 4.58, "r²SCAN+rVV10": 5.17, "PBEsol": 4.8, "RPBE": 4.01}, {"member": "coincidence interface of tetragonal WSi2(110) with Ta-terminated WC-type TaN(0001)", "r²SCAN": 4.76, "r²SCAN+rVV10": 5.36, "PBEsol": 4.96, "RPBE": 4.17}, {"member": "coincidence interface of IrAl(110) with Ta-terminated WC-type TaN(0001)", "note": "The partner is strained by up to 4.2%, which a thick film wouldn't be. For the parted cell the DFT code warned of no_initial_moments (in r²SCAN and r²SCAN+rVV10).", "r²SCAN": 4.76, "r²SCAN+rVV10": 5.39, "PBEsol": 4.89, "RPBE": 4.09}, {"member": "coincidence interface of RuAl(110) with Ta-terminated WC-type TaN(0001)", "r²SCAN": 5.07, "r²SCAN+rVV10": 5.66, "PBEsol": 5.19, "RPBE": 4.38}, {"member": "coincidence interface of hcp Co(0001) with Ta-terminated WC-type TaN(0001)"}, {"member": "coincidence interface of Ru(0001) with Ta-terminated WC-type TaN(0001)", "r²SCAN": 5.61, "r²SCAN+rVV10": 6.32, "PBEsol": 5.81, "RPBE": 4.86}, {"member": "coincidence interface of Mo(110) with Ta-terminated WC-type TaN(0001)", "r²SCAN": 5.8, "r²SCAN+rVV10": 6.46, "PBEsol": 5.93, "RPBE": 5.08}, {"member": "coincidence interface of Rh(111) with Ta-terminated WC-type TaN(0001)", "note": "For the parted cell the DFT code warned of lost_moment (in PBEsol and RPBE) and unconfirmed_state (in r²SCAN and r²SCAN+rVV10).", "r²SCAN": 5.8, "r²SCAN+rVV10": 6.51, "PBEsol": 5.98, "RPBE": 5.0}, {"member": "coincidence interface of Ir(111) with Ta-terminated WC-type TaN(0001)", "note": "For the parted cell the DFT code warned of lost_moment (in PBEsol and RPBE) and unconfirmed_state (in r²SCAN). For the cell that is parted in the wire the DFT code warned of unconfirmed_nonmagnetic_state (in r²SCAN).", "r²SCAN": 6.1, "r²SCAN+rVV10": 6.84, "PBEsol": 6.23, "RPBE": 5.28}]}]}